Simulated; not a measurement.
{"property": "how strain changes a point defect's energies", "host": "In0.5Ga0.5As ordered in (001) planes", "formula": "InGaAs2", "defect": "a vacancy of As paired with a vacancy of Ga", "symbol": "v_As–v_Ga", "method": "Plane-wave PAW DFT, in a supercell of 256 sites with one k-point away from Γ, Gaussian smearing of 0.01 eV and no symmetry, at 0 K and without vibrations, dispersion or spin–orbit coupling. Each charge starts from its own lowest site, structure and spin, which a search of many sites, rebonded shapes and random moves had found in r²SCAN and HSE06, without strain and with an older build. HSE06 relaxed the atoms to 0.005 eV/Å without strain, and to 0.01 at each strain of the series. DD-r²SCAN and r²SCAN each moved the atoms again, without strain. Each method has its own lattice and elastic constants, and its cutoff's middle is 390 eV in HSE06, 450 eV in DD-r²SCAN and 450 eV in r²SCAN. DD-r²SCAN is a dielectric-dependent global hybrid on r²SCAN, whose 8.0% of exact exchange is the inverse of r²SCAN's optical permittivity. Each relaxed cell was searched for lower electronic states. A strained one starts from the unstrained structure and magnetic order, so another form may come lower under strain. Dipoles come from the stress less the perfect supercell's, averaged over the defect's own symmetry. Charged formation energies have Kumagai and Oba's correction, with r²SCAN's static permittivity and its slope in the strain. Their dipoles take the band edge's own slope, in place of the program's estimated offset.", "known_error": "Against measurements, and as a share of their mean size, HSE06 missed the volumes of 12 dopants in Si, Ge, GaAs and diamond by 20% on average, the pressure shifts of 16 levels in Si, Ge, GaAs and InP by 19%, and the traceless dipoles of 6 defects in Si and diamond by 26%, with every clear sign right. Most of those levels' shifts are largely the band's own. No other host was checked, and so no oxide or nitride.", "definitions": "Strain and stress are positive in tension. The conventional cell's a lies along x and its b in the plane of x and y, and tensors are listed as xx, yy, zz, yz, xz and xy. The elastic dipole is minus the formation energy's slope in the strain, with the atoms' chemical potentials fixed. The relaxation volume is that energy's slope in the pressure, where 1 Å³ is 6.24 meV/GPa. It's the crystal's change of volume at a fixed number of sites. An atom's listed neighbours are only its nearest, and may leave out bonds that are over about a tenth longer. So these volumes and the series leave out the new site that a vacancy's atom may take elsewhere, which its formation volume and enthalpy would include. This ordered cell's [1 0 0] is zinc blende's [1 1 0]. A charged defect's values depend on where its electrons go, and have the Fermi level tied to the valence band's top unless they name the conduction band. Where a strain splits either edge, dipoles and slopes take its mean, while the series takes the highest valence state and the lowest conduction one. Under biaxial strain the crystal is a film on the named plane with a free face, and under uniaxial stress a bar along the named direction with free sides, both by linear elasticity. Slopes are for the printed orientation under each equivalent plane or direction. The series takes at each sign the one that lowers the energy most, as if the defect could turn. Each charge is oriented and turned by itself, so the difference of two charges' printed slopes needn't be a level's. The values hold only for the printed form and its copies under the host's symmetry. Any form on an unlike site or along an unlike bond wasn't strained, though it can lie close in energy and have slopes of the other sign.", "notes": [], "host_crystal": {"space_group": "P-4m2", "a_b_c_Å": {"HSE06": [4.16, 4.16, 5.926], "DD-r²SCAN": [4.144, 4.144, 5.91], "r²SCAN": [4.153, 4.153, 5.922]}, "volume_per_atom_Å3": {"HSE06": 25.64, "DD-r²SCAN": 25.38, "r²SCAN": 25.54}, "bulk_modulus_GPa": {"HSE06": 64, "DD-r²SCAN": 66, "r²SCAN": 64}, "elastic_constants_in_HSE06_GPa": {"C11": 119, "C12": 24, "C13": 47, "C33": 100, "C44": 47, "C66": 25}, "band_gap_eV": {"HSE06": 0.61, "DD-r²SCAN": 0.67, "r²SCAN": 0.3}, "gap_under_pressure_meV_per_GPa": {"HSE06": 103.9, "DD-r²SCAN": 99.5, "r²SCAN": 96.0}, "dipole_to_add_per_unit_charge_for_the_conduction_band_in_HSE06_eV": [5.9, 5.9, 8.3, 0.0, 0.0, 0.0]}, "states": [{"charge": 0, "net_spin_μB": 0, "structure_in_HSE06": {"point_group_within_0.04_Å": "m", "in_words": "A site of Ga, which in the perfect crystal has 4 neighbours at a mean 2.49 Å, is empty, with 3 As at 2.22 to 2.24 Å from its middle. A site of As, which in the perfect crystal has 4 neighbours at a mean 2.56 Å, is empty, with 1 Ga at 3.11 Å and 2 In at 3.12 Å from its middle. The host's other largest moves are Ga by 0.62 Å, In by 0.50 Å and In by 0.50 Å.", "nearest_atoms_Å": ["As 1.03 -1.89 1.84", "As 1.03 1.89 1.84", "As 2.95 0.00 -0.48", "Ga -3.62 0.00 1.04", "In -0.99 -2.50 -2.57", "In -0.99 2.50 -2.57"]}, "elastic_dipole_eV": {"HSE06": [3.2, 0.0, -0.2, 0.0, -2.0, 0.0], "DD-r²SCAN": [3.3, -0.2, -0.4, 0.0, -2.2, 0.0], "r²SCAN": [3.1, -0.4, -0.5, 0.0, -2.1, 0.0]}, "relaxation_volume_Å3": {"HSE06": 2.6, "DD-r²SCAN": 2.3, "r²SCAN": 1.9}, "slopes_of_the_formation_energy": {"meV_per_%_of_biaxial_strain": {"(0 0 1)": {"HSE06": -35, "DD-r²SCAN": -35, "r²SCAN": -32}}, "meV_per_%_of_strain_under_uniaxial_stress": {"[1 0 0]": {"HSE06": -33, "DD-r²SCAN": -35, "r²SCAN": -34}, "[0 1 0]": {"HSE06": -1, "DD-r²SCAN": 1, "r²SCAN": 2}}}}, {"charge": -2, "net_spin_μB": 0, "structure_in_HSE06": {"point_group_within_0.04_Å": "m", "in_words": "A site of Ga, which in the perfect crystal has 4 neighbours at a mean 2.49 Å, is empty, with 3 As at 2.21 to 2.26 Å from its middle. A site of As, which in the perfect crystal has 4 neighbours at a mean 2.56 Å, is empty, with 2 In at 2.12 Å and 1 Ga at 3.02 Å from its middle. The host's other largest moves are In by 0.57 Å, In by 0.57 Å and Ga by 0.53 Å.", "nearest_atoms_Å": ["In 1.52 1.01 2.16", "In -1.52 1.01 2.16", "As -1.86 -1.04 -1.87", "As 1.86 -1.04 -1.87", "As 0.00 -2.96 0.51", "Ga 0.00 3.56 -0.97"]}, "elastic_dipole_eV": {"HSE06": [-19.4, -7.0, -6.0, -1.3, 0.0, 0.0], "DD-r²SCAN": [-19.6, -7.3, -6.4, -1.5, 0.0, 0.0], "r²SCAN": [-19.3, -7.4, -6.6, -1.4, 0.0, 0.0]}, "relaxation_volume_Å3": {"HSE06": -27.3, "DD-r²SCAN": -27.2, "r²SCAN": -28.2}, "relaxation_volume_with_the_Fermi_level_at_the_conduction_band_Å3": {"HSE06": -60.5, "DD-r²SCAN": -59.1, "r²SCAN": -58.9}, "slopes_of_the_formation_energy": {"meV_per_%_of_biaxial_strain": {"(0 0 1)": {"HSE06": 207, "DD-r²SCAN": 208, "r²SCAN": 203}}, "meV_per_%_of_strain_under_uniaxial_stress": {"[1 0 0]": {"HSE06": 165, "DD-r²SCAN": 164, "r²SCAN": 160}, "[0 1 0]": {"HSE06": 38, "DD-r²SCAN": 40, "r²SCAN": 40}}}}], "levels": [{"transition": "(0/-2)", "above_the_valence_band_eV": {"HSE06": 0.45, "DD-r²SCAN": 0.33, "r²SCAN": 0.16}, "growth_of_its_distance_from_the_valence_band_meV_per_GPa": {"HSE06": -93, "DD-r²SCAN": -92, "r²SCAN": -94}, "growth_of_its_distance_from_the_conduction_band_meV_per_GPa": {"HSE06": 197, "DD-r²SCAN": 192, "r²SCAN": 190}}], "agreement_of_the_methods": "Each of the defect's volumes and slopes has 3 methods. Of the 10 that aren't close to zero, they agree on every sign, and their range is a median 4% of the largest size. They agree on the order of the charges' volumes.", "series_in_HSE06": {"hydrostatic_pressure": {"volume_change_%": [-1.5, 0.0, 1.5], "pressure_GPa": [1.0, 0.0, -0.92], "band_gap_eV": [0.708, 0.608, 0.509], "charge_0": {"change_in_formation_energy_meV": [5, 0, -26], "mean_distance_from_an_empty_site_of_Ga_to_its_neighbours_Å": [2.184, 2.227, 2.27], "mean_distance_from_an_empty_site_of_As_to_its_neighbours_Å": [3.083, 3.119, 3.154]}, "charge_-2": {"change_in_formation_energy_meV": [-181, 0, 150], "mean_distance_from_an_empty_site_of_Ga_to_its_neighbours_Å": [2.18, 2.223, 2.266], "mean_distance_from_an_empty_site_of_As_to_its_neighbours_Å": [2.38, 2.418, 2.454]}, "(0/-2)_above_the_valence_band_eV": [0.355, 0.448, 0.536], "notes": ["At +1.5%, (0/-2) lies in the conduction band, so the charge -2 isn't stable in the gap there, though the supercell holds it."]}, "biaxial_strain_on_(0 0 1)": {"strain_%": [-2.0, -1.0, 0.0, 1.0, 2.0], "stress_GPa": [-2.12, -1.02, 0.0, 0.96, 1.85], "volume_change_per_unit_strain": 1.05, "band_gap_eV": [0.675, 0.645, 0.608, 0.566, 0.484], "rise_of_the_valence_top_beyond_its_mean_slope_meV": [7, 2, 0, 1, 41], "what_spin–orbit_coupling_would_add_to_that_rise_meV": [1, 0, 0, 0, -10], "charge_0": {"change_in_formation_energy_meV": [-5, 17, 0, -51, -134], "mean_distance_from_an_empty_site_of_Ga_to_its_neighbours_Å": [2.153, 2.189, 2.227, 2.265, 2.303], "mean_distance_from_an_empty_site_of_As_to_its_neighbours_Å": [3.07, 3.093, 3.119, 3.143, 3.165]}, "charge_-2": {"change_in_formation_energy_meV": [-500, -229, 0, 190, 272], "mean_distance_from_an_empty_site_of_Ga_to_its_neighbours_Å": [2.154, 2.187, 2.223, 2.259, 2.296], "mean_distance_from_an_empty_site_of_As_to_its_neighbours_Å": [2.397, 2.406, 2.418, 2.43, 2.441]}, "(0/-2)_above_the_valence_band_eV": [0.2, 0.325, 0.448, 0.568, 0.651], "notes": ["At +1% and +2%, (0/-2) lies in the conduction band, so the charge -2 isn't stable in the gap there, though the supercell holds it."]}, "uniaxial_stress_along_[1 0 0]_unless_another_is_named": {"strain_%": [-1.0, 0.0, 1.0], "stress_GPa": [-0.99, 0.0, 0.95], "volume_change_per_unit_strain": 0.52, "band_gap_eV": [0.587, 0.608, 0.552], "rise_of_the_valence_top_beyond_its_mean_slope_meV": [39, 0, 36], "what_spin–orbit_coupling_would_add_to_that_rise_meV": [-29, 0, -25], "charge_0": {"direction": ["[0 1 0]", null, "[1 0 0]"], "change_in_formation_energy_meV": [-10, 0, -40], "mean_distance_from_an_empty_site_of_Ga_to_its_neighbours_Å": [2.203, 2.227, 2.238], "mean_distance_from_an_empty_site_of_As_to_its_neighbours_Å": [3.103, 3.119, 3.128]}, "charge_-2": {"direction": ["[1 0 0]", null, "[0 1 0]"], "change_in_formation_energy_meV": [-251, 0, -41], "mean_distance_from_an_empty_site_of_Ga_to_its_neighbours_Å": [2.201, 2.223, 2.235], "mean_distance_from_an_empty_site_of_As_to_its_neighbours_Å": [2.42, 2.418, 2.43]}, "(0/-2)_above_the_valence_band_eV": [0.327, 0.448, 0.447]}}, "run_times": ["HSE06 relaxation and search for lower states of the perfect supercell, in the DFT code (256 atoms): 104 s on one H200.", "HSE06 relaxation and search for lower states, in the DFT code (254 atoms): 118 s on one H200.", "HSE06 relaxations and searches for lower states under strain of the perfect supercell, in the DFT code, 4 runs (256 atoms): 194 to 353 s each on one H200.", "HSE06 relaxations and searches for lower states under strain, in the DFT code, 2 runs (254 atoms): 780 to 816 s each on one H200.", "HSE06 relaxation and search for lower states, in the DFT code (254 atoms): 114 s on one H100.", "DD-r²SCAN relaxation and search for lower states of the perfect supercell, in the DFT code (256 atoms): 133 s on one H200.", "DD-r²SCAN relaxation and search for lower states, in the DFT code, 2 runs (254 atoms): 143 to 151 s each on one H100.", "r²SCAN relaxation and search for lower states of the perfect supercell, in the DFT code (256 atoms): 312 s on 32 vCPUs (AMD EPYC).", "r²SCAN relaxation and search for lower states, in the DFT code, 2 runs (254 atoms): 355 to 384 s each on 32 vCPUs (AMD EPYC)."]}